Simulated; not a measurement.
{"formula": "GdBiO4", "space_group": "P2_1/c", "property": "band gap", "method": {"name": "HSE06, without phonons or spin–orbit coupling, but for the values that name the coupling", "program": "dft", "known_error": "In our tests on 150 semiconductors to which it gave 1 to 4 eV, HSE06 missed the measured gap by 0.3 eV on average, and was up to about 1 eV too narrow in ionic ones."}, "notes": ["That is with the moments along c, and is only an estimate, since a magnet's band edges may be other states in the two methods.", "Coordinates of k are in the reciprocal axes of the conventional cell.", "The remaining notes are on the crystal's structure and ground state.", "r²SCAN can choose the wrong magnetic order, or give one to a crystal that really has none."], "caution": "The crystal's structure or ground state is in some doubt; see the notes after the results.", "values": {"band_gap_eV": 2.2, "gap_type": "indirect", "valence_top_at": "zone-boundary point k = (0, 0, 0.5)", "conduction_bottom_at": "Γ", "least_direct_gap_eV": 2.25, "least_direct_gap_at": "Γ", "band_gap_with_spin_orbit_eV": 2.21}, "structure": {"cell": {"a": 7.776, "b": 5.505, "c": 7.778, "beta": 96.8}, "sites": [["Gd", "4e", 0.1356, 0.2311, 0.3881], ["Bi", "4e", 0.3392, 0.7276, 0.182], ["O", "4e", 0.1109, 0.5083, 0.1664], ["O", "4e", 0.1625, 0.0006, 0.115], ["O", "4e", 0.3301, 0.6007, 0.9272], ["O", "4e", 0.4214, 0.0987, 0.8188]], "relaxed_in": "r²SCAN", "starting_structure": "a guess, made by putting other elements into another crystal's structure, and relaxing or resizing it with learned potentials"}, "ground_state": {"method": "r²SCAN", "program": "dft", "energy_above_hull_meV_per_atom": 0, "band_gap_eV": 1.29, "band_gap_with_spin_orbit_eV": 1.29, "magnetic_order": "antiferromagnetic", "kind_of_order_is_decided_in_this_method": false}, "notes_on_the_results": {"notes": ["The gap with spin–orbit coupling is HSE06's, plus the 0.01 eV that the coupling adds to the gap in r²SCAN on this structure.", "The remaining notes are on the crystal's structure and ground state.", "An estimate puts this formula's other structure higher. It rests on a stored DFT result in the DFT code's r²SCAN+rVV10, shifted by a fit to the scale of the DFT code's r²SCAN. Only the shift depends on a structure that a learned potential relaxed.", "The magnetic order is undecided, since the lowest states are too close to rank with confidence."]}, "run_times": {"this_property": ["HSE06 single point with band energies (24 atoms, 24 k-points, bands at 5 k-points, spin-polarised): 1.9 min on 16 vCPUs (AMD EPYC)."]}}